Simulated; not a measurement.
{"formula": "CuRu2O6", "space_group": "P4_2/mnm", "property": "phonon spectrum", "method": {"name": "harmonic phonons by finite displacements in r²SCAN", "program": "The DFT code for the forces and phonopy 4.13 for the interpolation, with our own scripts for the force constants and sums", "known_error": "In our tests on crystals that r²SCAN makes magnetic metals, the highest optical frequency at Γ, without any longitudinal shift, was typically 4% from the measured one and at worst 19% (12 crystals), but it gave a stable ferromagnet (hcp Co) a large imaginary mode in two programs."}, "notes": ["The force constants are from frozen waves at 4 distinct wavevectors, on a superlattice that is at least 12 Å across.", "The k-mesh stands for a supercell 36 Å across, and not the 48 or more that we aim at in a metal, to keep within our limits on one calculation's memory and time.", "In its magnetic state the force constants repeat in a cell 2 times the primitive one, in which modes are counted.", "The electrons are smeared by 0.15 eV, which weakens any anomaly that comes from the Fermi surface.", "The modes are counted in a larger cell than the crystal's primitive one, and each wave holds several of the crystal's own. So Γ, the zone's boundary and a wave that doubles the cell are here the larger cell's, and no frequency counts as the crystal's value at one of those.", "The sums over the modes are given whether or not the crystal survives to each temperature, and leave out anharmonicity, thermal expansion, the electrons' part and the spins' part.", "The forces are those of its calculated ferrimagnetic order at 0 K.", "The k-points can move a metal's low modes far: in our tests a denser mesh raised one by half in one metal, and made a large imaginary one real in another.", "The spectrum is that of this magnetic state, and weak moments that the real metal lacks could hide an instability.", "An instability that the Fermi surface causes between the calculated wavevectors could be missed, as could a weak one to a uniform strain.", "The Debye temperature is that of a Debye spectrum with the same mean frequency, and can lie far from the usual one, which rests on the sound waves.", "Wavevectors q are in the reciprocal axes of the conventional cell.", "The remaining notes are on the crystal's structure and ground state.", "Without a U, r²SCAN can turn an insulating oxide or halide with moments into a metal.", "r²SCAN can give a metal moments that are too large, or that the real one lacks, and can choose the wrong order."], "caution": "Some of these results are doubtful; see the notes after them.", "structure": {"cell": {"a": 4.546, "c": 9.036}, "sites": [["Cu", "2a", 0, 0, 0], ["Ru", "4e", 0, 0, 0.3313], ["O", "4f", 0.3133, 0.3133, 0], ["O", "8j", 0.3011, 0.3011, 0.3286]], "relaxed_in": "r²SCAN", "starting_structure": "a guess, made by putting other elements into another crystal's structure, and relaxing or resizing it with learned potentials"}, "values": {"has_imaginary_modes": false, "highest_frequency_cm-1": 745, "dispersion_in_the_larger_cell_cm-1": {"(ζ, 0, 0)": {"ζ = 0": [0, 0, 0, 99, 99, 107, 107, 113, 113, 116, 157, 157, 167, 167, 171, 171, 178, 185, 186, 203, 207, 208, 211, 211, "…", 713, 717, 718, 737, 745], "ζ = 1/4*": [64, 92, 106, 119, 121, 126, 127, 127, 135, 148, 149, 153, 153, 163, 168, "…", 703, 704, 706, 725, 732], "ζ = 1/2": [113, 113, 122, 122, 147, 147, 151, 151, 157, 157, 162, 162, 166, 166, 170, 170, 184, 184, 187, 187, 198, 198, 201, 201, 205, 205, 219, 219, 240, 240, "…", 637, 637, 680, 680, 684, 684, 695, 695, 696, 696]}, "(ζ, ζ, 0)": {"ζ = 0": [0, 0, 0, 99, 99, 107, 107, 113, 113, 116, 157, 157, 167, 167, 171, 171, 178, 185, 186, 203, 207, 208, 211, 211, "…", 713, 717, 718, 737, 745], "ζ = 1/4*": [61, 72, 90, 94, 110, 111, 123, 151, 154, 155, 156, 162, 172, 176, 177, "…", 673, 714, 722, 723, 731], "ζ = 1/2": [53, 53, 72, 72, 99, 99, 122, 122, 139, 139, 148, 148, 156, 156, 157, 157, 175, 175, 188, 188, 193, 193, 202, 202, 224, 224, 243, 243, 264, 264, "…", 617, 617, 663, 663, 714, 714, 716, 716, 741, 741]}, "(0, 0, ζ)": {"ζ = 0": [0, 0, 0, 99, 99, 107, 107, 113, 113, 116, 157, 157, 167, 167, 171, 171, 178, 185, 186, 203, 207, 208, 211, 211, "…", 713, 717, 718, 737, 745], "ζ = 1/4*": [31, 31, 76, 89, 89, 102, 102, 118, 118, 128, 155, 156, 160, 160, 167, 167, 176, 176, 188, 190, 205, 205, 209, 209, "…", 713, 717, 717, 738, 744], "ζ = 1/2": [53, 53, 72, 72, 99, 99, 122, 122, 139, 139, 148, 148, 156, 156, 157, 157, 175, 175, 188, 188, 193, 193, 202, 202, 224, 224, 243, 243, 264, 264, "…", 617, 617, 663, 663, 714, 714, 716, 716, 741, 741]}}, "density_of_states": {"bin_width_cm-1": 40, "percent_of_modes": [0, 1, 4, 6, 10, 6, 10, 11, 6, 5, 3, 5, 5, 8, 4, 7, 3, 4, 1]}, "mean_frequency_cm-1": 374, "mean_frequency_by_element_cm-1": {"Cu": 213, "Ru": 252, "O": 441}, "debye_temperature_of_the_mean_frequency_K": 717, "widest_gap_cm-1": 0, "zero_point_energy_meV_per_atom": 69.5, "vibrational_free_energy_meV_per_atom": {"50 K": 69, "100 K": 68, "200 K": 61, "298 K": 47, "600 K": -32, "1000 K": -192}, "vibrational_entropy_J_per_K_mol_atoms": {"50 K": 0.6, "100 K": 3.3, "200 K": 10.5, "298 K": 17.2, "600 K": 32.1, "1000 K": 44.2}, "isochoric_heat_capacity_J_per_K_mol_atoms": {"50 K": 1.7, "100 K": 6.6, "200 K": 14.5, "298 K": 18.8, "600 K": 23.1, "1000 K": 24.2}, "isochoric_specific_heat_at_298_K_J_per_g_K": 0.467, "mean_on_site_force_constant_N_per_m": {"Cu": 190, "Ru": 475, "O": 210}, "rms_displacement_along_one_axis_at_298_K_Å": {"Cu": 0.064, "Ru": 0.054, "O": 0.077}, "rms_displacement_along_one_axis_at_0_K_Å": {"Cu": 0.038, "Ru": 0.03, "O": 0.055}, "rms_displacement_by_axis_at_298_K_Å": {"Cu": {"c": 0.057, "perpendicular to c": 0.067}, "Ru": {"c": 0.05, "perpendicular to c": 0.056}, "O": {"c": 0.071, "perpendicular to c": 0.08}}}, "ground_state": {"method": "r²SCAN", "program": "dft", "energy_above_hull_meV_per_atom": 0, "magnetic_order": "ferrimagnetic"}, "notes_on_the_results": {"notes": ["At Γ the optical modes are at 99 (×2), 107 (×2), 113 (×2), 116, 157 (×2), 167 (×2), 171 (×2), 178, 185, 186, 203, 207, 208, 211 (×2), 215 (×2), 233 (×2), 260, 262 (×2), 264, 264, 265 (×2), 274, 276, 276, 280 (×2), 281 (×2), 285, 287, 289 (×2), 297, 299, 300 (×2), 303, 303, 325, 330 (×2), 338, 348 (×2), 384, 390 (×2), 392, 393, 398 (×2), 399, 415, 429, 446 (×2), 455 (×2), 466, 481 (×2), 485, 488, 504, 521 (×2), 530, 549, 551 (×2), 554, 566 (×2), 576, 579, 585, 586 (×2), 588 (×2), 592, 603, 607 (×2), 618 (×2), 662, 664, 713, 713, 717, 718, 737 and 745 cm⁻¹.", "On the zone's boundary, where a wave doubles the cell, the lowest mode at each point is 53 cm⁻¹ at q = (0, 0, 1/2), 63 cm⁻¹ at q = (1/4, 1/4, 1/4) and 113 cm⁻¹ at q = (1/2, 0, 0). The softest has 57% of its kinetic energy on Ru, 29% on O and 14% on Cu, and moves the atoms mostly perpendicular to c. O moves furthest.", "The spectrum has no gap wider than 6 cm⁻¹.", "It's calculated as a metal, without LO–TO splitting, so if the real crystal has a gap, the top of each band of modes may be too low.", "The dispersion's lines are in the reciprocal axes of the conventional cell, and run from Γ up to the wave that doubles the cell in which modes are counted, so each point also has the modes that are folded onto it. A point with * is interpolated, which is least sure for the lowest branches, and can make a real mode imaginary. Only the lowest and the highest modes are listed, and … stands for the rest.", "The remaining notes are on the crystal's structure and ground state.", "In its magnetic order, a distortion shifts atoms by up to 0.01 Å, which is averaged out in the structure that is given.", "The ground state leaves out spin–orbit coupling, which is strong on Ru, and can change or remove the moments, and with them the order and any gap."]}, "run_times": {"this_property": ["r²SCAN single point, 149 runs (spin-polarised): from 68 s (36 atoms, 128 k-points) to 9.8 min (72 atoms, 64 k-points) on 16 vCPUs, summing to 8.9 h.", "phonopy, phonon spectrum and thermal properties from given force constants (36 atoms): 4 s on 4 vCPUs (AMD EPYC).", "phonopy, phonon density of states from given force constants (36 atoms): 3 s on 4 vCPUs (AMD EPYC).", "phonopy, phonon dispersion from given force constants (36 atoms): 2 s on 4 vCPUs (AMD EPYC).", "Together these used 142 vCPU-hours."]}}